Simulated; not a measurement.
{"film": "amorphous InGaZnO₄", "defect": "an oxygen vacancy", "series": "Oxygen vacancies in amorphous InGaZnO₄, from site to site", "method": "Plane-wave PAW DFT in our DFT code, at the one k-point (¼, ¼, ¼) and at the film's own fixed lattice. r²SCAN found the structures, with the middle of a smooth cutoff at 330 eV in the searches and then at 540 eV. HSE06, DD-PBE0 and HISS are single points at those structures, at 510 eV. DD-PBE0 has 1/ε∞ = 0.276 of exact exchange, by the film's calculated ε∞, and HISS is a double range-separated hybrid. An even number of electrons was relaxed without spin, and then tested for a lower magnetic state in r²SCAN, but in the hybrids only at saddles with a narrow gap. \"HSE06, relaxed\" is no single point, but has each structure converged again in HSE06. At each charge DFT relaxed starting structures about the site, and for a full shell that stayed there a learned potential proposed more. The lowest form at the site was taken, which needn't be the lowest in the cell. Where hops were searched, it then settled, step by step, into any lower minimum that it reaches with its electrons kept, either over less than 0.2 eV or, if that minimum is no hop away, by a way no higher than its lowest hop. Values are for the settled form unless they say otherwise. A vacancy lies at that O site of the perfect film which is left over when all O are matched to those by the least movement, so it can move while trapped electrons stay on some of the same metals. An ionised one often settles at another site, and its main level then includes that move. Annealing, which wasn't done, would let an ionised one find lower sites and the glass close up further about it, and so raise its levels. A hop moves an O or H by over 1.5 Å to another site, or changes what an H is bonded to. It keeps any trapped electrons at every minimum and saddle on its way, and in r²SCAN has a barrier back of at least 0.15 eV. Its barrier is r²SCAN's highest saddle over the start, with no zero-point energy or correction for images. Where it has several, those within 0.1 eV of that one were tested too, and some lower ones, as where its prefactor is large. Its rate adds the waiting time over any of them that lengthens the wait by a quarter or more in some method. An untested one may still be the slowest. A rate is along that one way, and counts no time in any minimum but the start. A hop's end may fall further. A single hop may be undone, so these aren't the activation energies of diffusion. Climbing-image nudged elastic bands (NEBs) ran towards the likeliest neighbouring minima. A saddle was sought at each hump, and any that converged was relaxed down both sides, until saddles, or NEBs with no hump, joined the two ends, or a few rounds had run. The lowest hops found are given, with each sort of end in turn. Rates are from harmonic transition-state theory with quantum modes and no thermal expansion, times Skodje and Truhlar's tunnelling factor for a parabolic barrier. A prefactor is one saddle's rate divided by exp(−barrier/kT), so it includes the zero-point energy, which the barrier leaves out. Every method's rate has r²SCAN's prefactor, in which any other mode within 15 cm⁻¹ of zero counts as 15. The modes are the whole cell's, at the lower cutoff. Structures and charges are r²SCAN's. In, Ga and Zn count as bonded to O within 2.65, 2.35 and 2.5 Å, and to H within 2.45, 2.2 and 2.25. A bond to O is broken or made if it passes that by 0.15 Å on both sides. Coordinates are in Å from the O, the vacant site, the H or the middle of two H.", "film's_making": "The film is modelled by 8 cubic, periodic and stoichiometric cells of 168 atoms, with no surface and no hydrogen of their own. A learned potential cooled each from a melt, at 10 K/ps from 1,900 to 700 K, at no pressure. r²SCAN relaxed the cells to zero pressure, though a cube keeps a shear stress of about 1 GPa, and aged them: it put a vacancy (neutral, and +2) or a proton at each O, or a hydride beside each metal atom, relaxed, undid that and relaxed again, and kept any form that was over 0.04 eV lower with no O–O or metal–metal bond. A wider search can still find lower ones. A sputtered or ALD film isn't made so, and its structure may differ.", "known_errors": "At 34 sites r²SCAN's search was repeated with twice the effort and another seed. Of their 50 lowest barriers, 37 stayed within 0.05 eV. The rest moved by a median of 24%, and three several-fold, mostly as the defect began in another form. At the full cutoff and with opposite finite differences, 12 hops' r²SCAN prefactors moved by 0.08 of a decade (root mean square; 20%), but the harmonic approximation itself wasn't tested. Converged again in cells eight times as large, in r²SCAN at the lower cutoff, 61 barriers moved by 0.10 eV (root mean square; 12% of their mean), and most where the defect rearranges the film widely. Nine more had saddles whose filled level lay over r²SCAN's conduction edge or within 0.3 eV of it, and at least four of those ionised. Even with their electrons kept at the defect, the nine fell by 25% on average (17% in HSE06 at those structures), and two by over 75%. At the same structures, 31 r²SCAN barriers differed in VASP by 0.05 eV (root mean square; 6%). Against the RPA at the same structures, 36 barriers of defects with H were on average 12% lower in r²SCAN, and 7 to 8% in HSE06 and DD-PBE0, while HISS's scattered by 12%. For 24 of bare vacancies, the root mean square difference was 5% in HSE06 and DD-PBE0, 10% in r²SCAN and 14% in HISS. ", "lab_check": "We found no measured barrier or rate that is known to be this defect's, so these values are unchecked. Models of films' anneals and transistors' drift that were built on like calculations have missed their tests against measurements.", "cell": {"atoms": "In24 Ga24 Zn24 O96", "side_Å": 12.93, "film's_density_g/cm³": 5.84}, "site": "cell 1, site 157 (GaZn2), an O that was chosen at random, apart from its cell's others", "charges": [{"charge": "+2", "start": {"vacant_O_site_in_the_perfect_film,_which_isn't_the_chosen_one": {"its_metals_(and_how_many_O_each_has)": "Zn at 1.89 Å (3 O), Zn at 1.98 Å (4 O), Zn at 2.00 Å (4 O), Zn at 2.00 Å (4 O)", "Bader_charge_e": -1.28, "electron's_potential_energy_over_the_mean_at_O_eV": 0.26}}, "search": "18 relaxations at neighbouring places, 39 NEBs and 39 saddles", "hops": [{"hop": "the vacancy moves", "saddles_on_the_way": 1, "film's_change": {"furthest_move": "O by 1.97 Å", "move_over_0.5_Å": "1 O and 3 Zn", "bonds_broken": "2 In–O and 3 Zn–O", "bonds_made": "4 Zn–O"}, "saddle": {"its_unstable_mode_moves_most": "O", "moving_O's_metals": "Zn at 1.86 Å (3 O), Zn at 1.93 Å (4 O), In at 2.49 Å (6 O)", "atoms_within_3.5_Å_of_the_moving_O_xyz": "O 0.00 0.00 0.00; Zn 0.82 -0.48 -1.60; Zn -0.89 1.66 0.43; In 1.36 -0.93 1.86; Zn -2.04 -1.53 0.19; O -0.26 -2.26 1.37; O 0.65 2.79 0.30; In 2.55 1.95 -0.21; O 2.65 0.80 1.73; O 1.63 -2.20 -1.89; O -2.29 1.77 1.79; O -3.37 -0.26 -0.62", "imaginary_wavenumber_cm⁻¹": 120}, "end": {"metals_about_the_emptied_site": "In2Zn2"}, "end_over_the_start_eV": {"r²SCAN": -0.05, "HSE06": -0.17, "DD-PBE0": -0.19, "HISS": -0.31, "HSE06, relaxed": -0.19}, "barrier_eV": {"r²SCAN": 0.55, "HSE06": 0.55, "DD-PBE0": 0.57, "HISS": 0.64, "HSE06, relaxed": 0.54}, "barrier's_range_across_methods": {"eV": 0.1, "percent_of_their_mean": 18}, "zero-point_change_eV": -0.04, "rates": {"100 °C": {"prefactor_THz": 42.0, "log10_of_the_rate_per_second": {"r²SCAN": 6.2, "HSE06": 6.2, "DD-PBE0": 5.9, "HISS": 4.9, "HSE06, relaxed": 6.3}, "range_in_decades": 1.4}, "250 °C": {"prefactor_THz": 38.0, "log10_of_the_rate_per_second": {"r²SCAN": 8.3, "HSE06": 8.2, "DD-PBE0": 8.0, "HISS": 7.4, "HSE06, relaxed": 8.4}, "range_in_decades": 1.0}, "400 °C": {"prefactor_THz": 36.0, "log10_of_the_rate_per_second": {"r²SCAN": 9.5, "HSE06": 9.4, "DD-PBE0": 9.3, "HISS": 8.7, "HSE06, relaxed": 9.5}, "range_in_decades": 0.8}}}, {"hop": "the vacancy moves", "saddles_on_the_way": 2, "at_the_highest": "a rearrangement on the way", "film's_change": {"furthest_move": "Zn by 2.30 Å", "move_over_0.5_Å": "2 Zn, 9 O and 1 Ga", "bonds_broken": "1 In–O, 2 Ga–O and 4 Zn–O", "bonds_made": "1 Ga–O and 5 Zn–O"}, "saddle": {"its_unstable_mode_moves_most": "Zn", "moving_O's_metals": "Zn at 1.83 Å (4 O), Ga at 1.91 Å (5 O), In at 2.12 Å (6 O)", "atoms_within_3.5_Å_of_the_moving_O_xyz": "O 0.00 0.00 0.00; Zn -0.65 -1.48 -0.87; Ga -0.92 0.06 1.67; In 1.53 1.36 0.55; O -0.01 1.61 2.07; O -0.32 -1.61 2.32; O -2.62 0.60 1.05; O 0.88 2.50 -1.35; O 0.68 -2.16 -2.15; O 3.17 0.42 -0.64; O 2.61 0.00 2.00; O -2.46 -1.45 -1.68; Zn -2.00 0.99 -2.54; In 2.60 -1.17 -1.83; O -1.06 -3.32 -0.20", "imaginary_wavenumber_cm⁻¹": 63}, "end": {"metals_about_the_emptied_site": "GaZn2"}, "end_over_the_start_eV": {"r²SCAN": 0.82, "HSE06": 0.81, "DD-PBE0": 0.82, "HISS": 0.83, "HSE06, relaxed": 0.81}, "barrier_eV": {"r²SCAN": 1.03, "HSE06": 1.1, "DD-PBE0": 1.13, "HISS": 1.24, "HSE06, relaxed": 1.1}, "barrier's_range_across_methods": {"eV": 0.22, "percent_of_their_mean": 19}, "zero-point_change_eV": -0.05, "other_saddles_that_slow_it": [{"over_r²SCAN's_highest_eV": {"r²SCAN": -0.17, "HSE06": -0.15, "DD-PBE0": -0.14, "HISS": -0.06}, "imaginary_wavenumber_cm⁻¹": 157, "zero-point_change_eV": -0.07, "prefactor_THz": {"100 °C": 89.0, "250 °C": 69.0, "400 °C": 62.0}}], "rates": {"100 °C": {"prefactor_THz": 79.0, "log10_of_the_rate_per_second": {"r²SCAN": 0.0, "HSE06": -1.0, "DD-PBE0": -1.4, "HISS": -2.9, "HSE06, relaxed": -0.9}, "range_in_decades": 3.0}, "250 °C": {"prefactor_THz": 72.0, "log10_of_the_rate_per_second": {"r²SCAN": 4.0, "HSE06": 3.2, "DD-PBE0": 2.9, "HISS": 1.8, "HSE06, relaxed": 3.3}, "range_in_decades": 2.2}, "400 °C": {"prefactor_THz": 69.0, "log10_of_the_rate_per_second": {"r²SCAN": 6.1, "HSE06": 5.6, "DD-PBE0": 5.3, "HISS": 4.4, "HSE06, relaxed": 5.6}, "range_in_decades": 1.7}}, "notes": ["Its rates count the other saddle given too, while the barrier and the prefactor beside them are those of r²SCAN's highest alone. A height over it is from single points at both saddles, as the search left them, with spin tested only at a narrow gap. Relaxed HSE06 takes HSE06's."]}, {"hop": "the vacancy moves", "saddles_on_the_way": 4, "at_the_highest": "a rearrangement on the way", "film's_change": {"furthest_move": "O by 2.41 Å", "move_over_0.5_Å": "2 O, 3 Zn and 1 Ga", "bonds_broken": "1 In–O, 2 Ga–O and 5 Zn–O", "bonds_made": "2 Ga–O and 7 Zn–O"}, "saddle": {"its_unstable_mode_moves_most": "Zn", "moving_O's_metals": "Ga at 1.83 Å (4 O), Zn at 1.95 Å (4 O), Zn at 2.04 Å (4 O)", "atoms_within_3.5_Å_of_the_moving_O_xyz": "O 0.00 0.00 0.00; Ga -0.27 0.35 -1.77; Zn -1.01 -0.56 1.57; Zn 0.37 1.83 0.81; O -0.20 1.01 2.55; Zn 2.46 -1.31 0.23; O -0.48 -1.29 -2.58; O -1.92 1.13 -2.09; O -1.38 2.71 0.35; O -0.58 -2.48 1.76; O 1.12 1.15 -2.66; O 3.14 0.38 -0.34; O 1.60 2.94 -0.13; In -1.81 -2.47 -1.50; Ga -2.73 1.96 -0.66", "imaginary_wavenumber_cm⁻¹": 64}, "end": {"metals_about_the_emptied_site": "InGaZn"}, "end_over_the_start_eV": {"r²SCAN": 1.36, "HSE06": 1.38, "DD-PBE0": 1.41, "HISS": 1.52, "HSE06, relaxed": 1.34}, "barrier_eV": {"r²SCAN": 1.52, "HSE06": 1.55, "DD-PBE0": 1.59, "HISS": 1.72, "HSE06, relaxed": 1.55}, "barrier's_range_across_methods": {"eV": 0.2, "percent_of_their_mean": 13}, "zero-point_change_eV": -0.06, "other_saddles_that_slow_it": [{"over_r²SCAN's_highest_eV": {"r²SCAN": -0.03, "HSE06": -0.02, "DD-PBE0": -0.02, "HISS": -0.04}, "imaginary_wavenumber_cm⁻¹": 95, "zero-point_change_eV": -0.06, "prefactor_THz": {"100 °C": 240.0, "250 °C": 200.0, "400 °C": 190.0}}], "rates": {"100 °C": {"prefactor_THz": 390.0, "log10_of_the_rate_per_second": {"r²SCAN": -6.1, "HSE06": -6.7, "DD-PBE0": -7.1, "HISS": -8.8, "HSE06, relaxed": -6.7}, "range_in_decades": 2.7}, "250 °C": {"prefactor_THz": 330.0, "log10_of_the_rate_per_second": {"r²SCAN": -0.4, "HSE06": -0.8, "DD-PBE0": -1.1, "HISS": -2.3, "HSE06, relaxed": -0.8}, "range_in_decades": 1.9}, "400 °C": {"prefactor_THz": 310.0, "log10_of_the_rate_per_second": {"r²SCAN": 2.8, "HSE06": 2.5, "DD-PBE0": 2.3, "HISS": 1.4, "HSE06, relaxed": 2.5}, "range_in_decades": 1.5}}, "notes": ["Its rates count the other saddle given too, while the barrier and the prefactor beside them are those of r²SCAN's highest alone. A height over it is from single points at both saddles, as the search left them, with spin tested only at a narrow gap. Relaxed HSE06 takes HSE06's."]}]}, {"charge": "0", "start": {"vacant_O_site_in_the_perfect_film": {"its_metals_(and_how_many_O_each_has)": "Ga at 1.86 Å (4 O), Zn at 1.89 Å (3 O), Zn at 2.00 Å (5 O)", "Bader_charge_e": -1.28, "electron's_potential_energy_over_the_mean_at_O_eV": 0.06}, "trapped_electrons": {"of_the_highest_filled_level": "Zn with 2 O has 16% (and gains 0.43 e), Ga with 3 O has 14% (and gains 0.57 e), Zn with 3 O has 9% (and gains 0.21 e)", "closest_of_those_metals": "Zn–Ga at 2.48 Å, against 2.88 in the perfect film"}}, "search": "13 relaxations at neighbouring places, 15 NEBs and 18 saddles", "ionising": "It can give electrons to the conduction band. In r²SCAN the lowest such way found has its top 0.43 eV over the start. That is only an upper bound, and has no rate, since the band lies well over its true edge at this k-point.", "hops": "None with a converged saddle and its electrons trapped all the way was found within about 3.5 eV, which doesn't show that there is none."}], "note_on_the_runs": "A run of rough relaxations has up to four, with the time of all and the steps of the longest.", "run_times": ["rough r²SCAN relaxations of a search, in our DFT code, 7 runs (167 atoms): 33 to 299 s each on 8 vCPUs (AMD EPYC).", "rough r²SCAN bands, with their saddles and descents, in our DFT code, 54 runs (167 atoms): 74 to 3,030 s each on 8 vCPUs (AMD EPYC, Intel Xeon).", "rough r²SCAN relaxations of a search, in our DFT code, 3 runs (167 atoms): 343 to 944 s each on 4 vCPUs (AMD EPYC, Intel Xeon).", "r²SCAN saddle search and single point, in our DFT code, 4 runs (167 atoms): 223 to 579 s each on 8 vCPUs (AMD EPYC, Intel Xeon).", "single points in HSE06, DD-PBE0, HISS, with the search for lower states, in our DFT code, 4 runs (167 atoms): 40 to 66 s each on one H100.", "HSE06 saddle search and single point, in our DFT code, 2 runs (167 atoms): 33 to 47 s each on one H100.", "r²SCAN relaxation and single point, in our DFT code, 3 runs (167 atoms): 227 to 389 s each on 8 vCPUs (AMD EPYC, Intel Xeon).", "HSE06 relaxation and single point, in our DFT code, 2 runs (167 atoms): 24 to 35 s each on one H100.", "the whole cell's rough r²SCAN force constants, by finite differences, in our DFT code, 5 runs (167 atoms): 178 to 211 s each on one H100.", "single points in HSE06, DD-PBE0, HISS, with the search for lower states, in our DFT code, 2 runs (167 atoms): 47 to 48 s each on one H200.", "HSE06 saddle search and single point, in our DFT code (167 atoms): 31 s on one H200.", "HSE06 relaxation and single point, in our DFT code (167 atoms): 22 s on one H200.", "the whole cell's rough r²SCAN force constants, by finite differences, in our DFT code (167 atoms): 171 s on one H200.", "single points in r²SCAN, HSE06, DD-PBE0, HISS, with the search for lower states, in our DFT code, 4 runs (167 atoms): 41 to 64 s each on one H100."]}